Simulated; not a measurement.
{"subject": "Diffusion of Zr along the (10-11)[1-210] symmetric tilt boundary of Ru (hcp)", "series": ["Solutes and the host's own atoms diffusing along the (10-11)[1-210] symmetric tilt boundary of Ru (hcp), in which the moving element changes", "Diffusion of Zr along grain boundaries of Ru (hcp), in which the boundary changes", "Diffusion of Zr along the (10-11)[1-210] symmetric tilt boundary of metals, in which the host changes"], "method": "Plane-wave PAW r²SCAN, at a cutoff of 450 eV, with no spin–orbit coupling, zero-point energy, tunnelling or entropy. The periodic cell has 140 sites and one defect, 8.3 Å from its images. Its size is fixed, as are the atoms at its second boundary, 14.4 Å away. The perfect crystal's cell has 96 sites, and meshes that are about as dense. A learned potential proposed the defect's forms and the hops between them, some of several atoms at once, within about 4.5 Å of the boundary. An optimiser of ours then relaxed on r²SCAN's forces the forms that might be lowest, and the forms and saddles of the lowest routes, aiming at 0.03 eV/Å, on 6 k-points and with a Gaussian smearing of 0.25 eV. Those runs had no spin. It passed by those of the host's hops that the potential, corrected by the case's DFT results, put about 0.3 eV or more under their route's top. Hops in which atoms pass from site to site in a ring round the cell were left out. Each relaxed hop was traced from end to end, in steps that move no atom by more than about 1 Å, so a short one may have no points but its ends and its top. No frequencies were calculated. Each energy is a single point on 29 k-points, with a search for lower electronic states, extrapolated from a smearing of 0.15 eV. There the program solves a few k-points and interpolates to the rest, and the search's trials take a coarser mesh. The other methods are such single points on r²SCAN's deciding structures, on 29 k-points, scaled to their own volume of Ru: PBEsol (360 eV, lengths × 0.9954) and RPBE (360 eV, lengths × 1.0116). Lengths, charges and moments are r²SCAN's. A route is a chain of hops that carries Zr on without end, at least partly along the named direction, and its migration barrier is its highest point over that defect's lowest form. A guest and its vacancy or extra atom travel together, within about half the cell's width, so routes on which they part are left out. Each activation energy counts from the lowest state in its own cell, so where the boundary binds the mover it can have a higher one than the crystal and still carry more. An activation energy adds the cost of forming that defect from the lowest state of Zr in the same cell, with the host's atoms taken from or given to the perfect crystal.", "known_errors": "In random cases without a gap, a second search, twice as hard and on another potential, changed the easiest direction's value by 0.03 eV on average (2% of the mean value), and by over 0.1 eV in 4 of 32, and the other direction's by 0.02 eV on average (1% of the mean value), and by over 0.1 eV in 3 of 32. In tests, mostly of metals' grain boundaries, a new search in a cell of about twice the area changed the easiest direction's value by 0.15 eV on average (8% of the mean value), and by over 0.1 eV in 7 of 12, and the other direction's by 0.13 eV on average (6% of the mean value), and by over 0.1 eV in 3 of 11. One ordered boundary or interface at 0 K isn't a real one, which is more disordered and has many routes.", "lab_check": "This sort missed its lab check, of activation energies in metals. Differences between guests in one metal were off by 0.41 eV, or 148% of their measured size. Differences between metals' self-diffusion were off by 0.50 eV, or 54% of their measured size. Most guests' measurements are of the triple product, which includes segregation, and were compared with the route's top over the guest in the perfect crystal. The median of three of our higher-energy boundaries stood for a polycrystal. Each was taken in its easiest direction, though a real polycrystal needs the harder ones too.", "clean_boundary": {"method": "r²SCAN", "crystal": "hcp", "disorientation_deg": 57.59, "energy_J_m2": 0.591, "excess_volume_A": 0.06, "work_of_separation_J_m2": 5.73, "roomiest_hole_radius_A": 1.89, "roomiest_hole_radius_in_the_bulk_A": 1.89, "repeat_in_coincidence_cells": 1, "found_by": "A search of 1,969 trials on interatomic potentials, ranked by the learned PET-MAD, varied the grains' slide, the boundary's number of atoms and its repeat, at the crystal's composition. r²SCAN relaxed the lowest candidates, and this is the lowest of those that ended soundly, or the simplest that ties with it."}, "in_the_perfect_crystal": [{"defect": "Zr on a site", "searched": {"PET-MAD": {"starts": 5, "forms": 1}, "r²SCAN": {"forms": 1}}, "forms": [{"form": "A", "Zr": {"neighbours_A": {"Ru": [2.71, 2.71, 2.71, 2.71, 2.71, 2.71, 2.76, 2.76, 2.76, 2.77, 2.77, 2.77]}, "next_atom_beyond_those_A": 3.77, "Voronoi_volume_A3": 14.5, "from_the_nearest_Ru_site_A": 0.0, "Bader_charge_e": 1.58}, "over_the_lowest_form_eV": {"r²SCAN": 0.0}}], "lowest_form_over_the_lowest_state_of_Zr_here_eV": {"r²SCAN": 0.0, "PBEsol": 0.0, "RPBE": 0.0}}, {"defect": "Zr in place of Ru, with one Ru vacancy", "searched": {"PET-MAD": {"starts": 40, "forms": 10, "paths": 38}, "r²SCAN": {"forms": 4, "paths": 3}}, "forms": [{"form": "A", "Zr": {"neighbours_A": {"Ru": [2.63, 2.63, 2.66, 2.66, 2.77, 2.77, 2.81, 2.89, 2.89, 2.89, 2.89]}, "next_atom_beyond_those_A": 3.56, "Voronoi_volume_A3": 16.4, "from_the_nearest_Ru_site_A": 0.29, "Bader_charge_e": 1.59}, "emptiest_Ru_site_before_it_was_emptied": {"neighbours_A": {"Ru": [2.64, 2.64, 2.64, 2.64, 2.64, 2.64, 2.7, 2.7, 2.7, 2.7, 2.7, 2.7]}, "next_atom_beyond_those_A": 3.78, "Voronoi_volume_A3": 13.5}, "nearest_atom_to_that_site_now_A": 2.35, "Zr_to_that_A": 2.35, "over_the_lowest_form_eV": {"r²SCAN": 0.0}}, {"form": "B", "Zr": {"neighbours_A": {"Ru": [2.65, 2.65, 2.68, 2.7, 2.72, 2.72, 2.81, 2.81, 2.86, 2.86, 2.99]}, "next_atom_beyond_those_A": 3.56, "Voronoi_volume_A3": 16.2, "from_the_nearest_Ru_site_A": 0.24, "Bader_charge_e": 1.58}, "emptiest_Ru_site_before_it_was_emptied": {"neighbours_A": {"Ru": [2.64, 2.64, 2.64, 2.64, 2.64, 2.64, 2.7, 2.7, 2.7, 2.7, 2.7, 2.7]}, "next_atom_beyond_those_A": 3.78, "Voronoi_volume_A3": 13.5}, "nearest_atom_to_that_site_now_A": 2.46, "Zr_to_that_A": 2.46, "over_the_lowest_form_eV": {"r²SCAN": 0.1}}, {"form": "C", "Zr": {"neighbours_A": {"Ru": [2.71, 2.71, 2.71, 2.71, 2.71, 2.72, 2.76, 2.76, 2.77, 2.77, 2.77, 2.77]}, "next_atom_beyond_those_A": 3.77, "Voronoi_volume_A3": 14.5, "from_the_nearest_Ru_site_A": 0.01, "Bader_charge_e": 1.57}, "emptiest_Ru_site_before_it_was_emptied": {"neighbours_A": {"Ru": [2.64, 2.64, 2.64, 2.64, 2.64, 2.64, 2.7, 2.7, 2.7, 2.7, 2.7, 2.7]}, "next_atom_beyond_those_A": 3.78, "Voronoi_volume_A3": 13.5}, "nearest_atom_to_that_site_now_A": 2.61, "Zr_to_that_A": 4.68, "over_the_lowest_form_eV": {"r²SCAN": 0.42}}], "lowest_form_over_the_lowest_state_of_Zr_here_eV": {"r²SCAN": 2.4, "PBEsol": 2.6, "RPBE": 2.27}, "main_hops": [{"hop": 1, "between_forms": ["B", "B"], "atoms_that_move_A": [["Zr", 2.22]], "Zr_at_the_top": {"neighbours_A": {"Ru": [2.48, 2.5, 2.51, 2.54, 2.94, 2.94, 2.94, 2.94]}, "next_atom_beyond_those_A": 3.5, "Voronoi_volume_A3": 17.7, "Bader_charge_e": 1.56}, "top_over_its_two_ends_eV": {"r²SCAN": [0.84, 0.84]}, "top_over_the_lowest_form_eV": {"r²SCAN": 0.94}}, {"hop": 2, "between_forms": ["B", "one that isn't listed"], "atoms_that_move_A": [["Ru", 2.63]], "Ru_at_the_top": {"neighbours_A": {"Ru": [2.4, 2.45, 2.45, 2.55, 2.8, 2.8, 2.89, 2.89]}, "next_atom_beyond_those_A": 3.32, "Voronoi_volume_A3": 16.8, "Bader_charge_e": 0.03}, "top_over_the_lowest_form_eV": {"r²SCAN": 2.29}}, {"hop": 3, "between_forms": ["B", "C"], "atoms_that_move_A": [["Ru", 2.6]], "Ru_at_the_top": {"neighbours_A": {"Ru": [2.39, 2.44, 2.44, 2.56, 2.81, 2.81, 2.82, 2.82]}, "next_atom_beyond_those_A": 3.44, "Voronoi_volume_A3": 16.7, "Bader_charge_e": 0.03}, "top_over_its_two_ends_eV": {"r²SCAN": [2.26, 1.94]}, "top_over_the_lowest_form_eV": {"r²SCAN": 2.35}}], "lowest_route_in_any_direction": {"hops_in_a_repeat": 6, "repeat_A": 2.7, "highest_hop": 3, "migration_barrier_eV": {"r²SCAN": 2.35, "PBEsol": 2.42, "RPBE": 2.16}}}, {"defect": "Zr as an interstitial, or on a site beside an interstitial Ru atom", "not_calculated": "The learned potential put this defect's forms, and any routes that it found, over 1 eV above another's."}], "at_the_boundary": [{"defect": "Zr on a site", "searched": {"PET-MAD": {"starts": 22, "forms": 6}, "r²SCAN": {"forms": 1}}, "forms": [{"form": "A", "Zr": {"height_A": 0.0, "neighbours_A": {"Ru": [2.67, 2.67, 2.67, 2.77, 2.77, 2.81, 2.81, 2.81, 2.81, 2.93, 2.93, 2.93, 2.93]}, "next_atom_beyond_those_A": 3.72, "Voronoi_volume_A3": 15.1, "from_the_nearest_Ru_site_A": 0.01, "Bader_charge_e": 1.6}, "over_the_lowest_form_eV": {"r²SCAN": 0.0}}], "lowest_form_over_the_lowest_state_of_Zr_here_eV": {"r²SCAN": 0.0, "PBEsol": 0.0, "RPBE": 0.0}}, {"defect": "Zr in place of Ru, with one Ru vacancy", "searched": {"PET-MAD": {"starts": 134, "forms": 104, "paths": 319}, "r²SCAN": {"forms": 12, "paths": 10, "further_tops_looked_at": 4}}, "forms": [{"form": "A", "Zr": {"height_A": 1.87, "neighbours_A": {"Ru": [2.67, 2.67, 2.75, 2.77, 2.77, 2.78, 2.78, 2.95, 2.96, 2.96, 2.97]}, "next_atom_beyond_those_A": 3.37, "Voronoi_volume_A3": 17.0, "from_the_nearest_Ru_site_A": 0.43, "Bader_charge_e": 1.63}, "emptiest_Ru_site_before_it_was_emptied": {"height_A": 0.0, "neighbours_A": {"Ru": [2.53, 2.53, 2.61, 2.61, 2.61, 2.61, 2.62, 2.62, 2.62, 2.7, 2.7]}, "next_atom_beyond_those_A": 3.7, "Voronoi_volume_A3": 13.0}, "nearest_atom_to_that_site_now_A": 2.1, "Zr_to_that_A": 2.1, "over_the_lowest_form_eV": {"r²SCAN": 0.0}}, {"form": "B", "Zr": {"height_A": 0.0, "neighbours_A": {"Ru": [2.72, 2.72, 2.73, 2.73, 2.78, 2.79, 2.84, 2.84, 3.01, 3.01, 3.01, 3.01]}, "next_atom_beyond_those_A": 3.52, "Voronoi_volume_A3": 16.9, "from_the_nearest_Ru_site_A": 0.21, "Bader_charge_e": 1.63}, "emptiest_Ru_site_before_it_was_emptied": {"height_A": 0.0, "neighbours_A": {"Ru": [2.53, 2.53, 2.61, 2.61, 2.61, 2.61, 2.62, 2.62, 2.62, 2.7, 2.7]}, "next_atom_beyond_those_A": 3.7, "Voronoi_volume_A3": 13.0}, "nearest_atom_to_that_site_now_A": 2.41, "Zr_to_that_A": 2.41, "over_the_lowest_form_eV": {"r²SCAN": 0.09}}, {"form": "C", "Zr": {"height_A": 2.11, "neighbours_A": {"Ru": [2.62, 2.65, 2.65, 2.77, 2.78, 2.79, 2.79, 2.99, 2.99, 3.08, 3.08]}, "next_atom_beyond_those_A": 3.44, "Voronoi_volume_A3": 17.4, "from_the_nearest_Ru_site_A": 0.41, "Bader_charge_e": 1.62}, "emptiest_Ru_site_before_it_was_emptied": {"height_A": 1.88, "neighbours_A": {"Ru": [2.61, 2.61, 2.61, 2.67, 2.68, 2.68, 2.7, 2.7, 2.72, 2.72, 2.72, 2.72]}, "next_atom_beyond_those_A": 3.76, "Voronoi_volume_A3": 13.6}, "nearest_atom_to_that_site_now_A": 2.21, "Zr_to_that_A": 2.21, "over_the_lowest_form_eV": {"r²SCAN": 0.48}}, {"form": "D", "Zr": {"height_A": 2.22, "neighbours_A": {"Ru": [2.55, 2.61, 2.66, 2.69, 2.72, 2.81, 2.86, 2.93, 2.95, 3.03, 3.05]}, "next_atom_beyond_those_A": 3.35, "Voronoi_volume_A3": 16.6, "from_the_nearest_Ru_site_A": 0.31, "Bader_charge_e": 1.59}, "emptiest_Ru_site_before_it_was_emptied": {"height_A": 2.28, "neighbours_A": {"Ru": [2.53, 2.61, 2.63, 2.63, 2.68, 2.68, 2.68, 2.68, 2.7, 2.7, 2.89, 2.89]}, "next_atom_beyond_those_A": 3.7, "Voronoi_volume_A3": 13.7}, "nearest_atom_to_that_site_now_A": 2.4, "Zr_to_that_A": 2.4, "over_the_lowest_form_eV": {"r²SCAN": 0.71}}, {"form": "E", "Zr": {"height_A": 2.21, "neighbours_A": {"Ru": [2.54, 2.66, 2.69, 2.71, 2.77, 2.78, 2.78, 2.78, 2.79, 2.81, 2.92, 2.92]}, "next_atom_beyond_those_A": 3.65, "Voronoi_volume_A3": 14.8, "from_the_nearest_Ru_site_A": 0.08, "Bader_charge_e": 1.57}, "emptiest_Ru_site_before_it_was_emptied": {"height_A": 0.0, "neighbours_A": {"Ru": [2.53, 2.53, 2.61, 2.61, 2.61, 2.61, 2.62, 2.62, 2.62, 2.7, 2.7]}, "next_atom_beyond_those_A": 3.7, "Voronoi_volume_A3": 13.0}, "nearest_atom_to_that_site_now_A": 2.38, "Zr_to_that_A": 3.66, "over_the_lowest_form_eV": {"r²SCAN": 0.81}}, {"form": "F", "Zr": {"height_A": 2.21, "neighbours_A": {"Ru": [2.51, 2.66, 2.71, 2.75, 2.76, 2.78, 2.78, 2.81, 2.85, 2.91, 2.99]}, "next_atom_beyond_those_A": 3.44, "Voronoi_volume_A3": 16.2, "from_the_nearest_Ru_site_A": 0.18, "Bader_charge_e": 1.58}, "emptiest_Ru_site_before_it_was_emptied": {"height_A": 1.88, "neighbours_A": {"Ru": [2.61, 2.61, 2.61, 2.67, 2.68, 2.68, 2.7, 2.7, 2.72, 2.72, 2.72, 2.72]}, "next_atom_beyond_those_A": 3.76, "Voronoi_volume_A3": 13.6}, "nearest_atom_to_that_site_now_A": 2.46, "Zr_to_that_A": 2.52, "over_the_lowest_form_eV": {"r²SCAN": 1.07}}, {"form": "G", "Zr": {"height_A": 1.96, "neighbours_A": {"Ru": [2.62, 2.69, 2.7, 2.71, 2.71, 2.73, 2.73, 2.79, 2.84, 2.86, 2.9]}, "next_atom_beyond_those_A": 3.63, "Voronoi_volume_A3": 15.9, "from_the_nearest_Ru_site_A": 0.14, "Bader_charge_e": 1.56}, "emptiest_Ru_site_before_it_was_emptied": {"height_A": 2.28, "neighbours_A": {"Ru": [2.53, 2.61, 2.63, 2.63, 2.68, 2.68, 2.68, 2.68, 2.7, 2.7, 2.89, 2.89]}, "next_atom_beyond_those_A": 3.7, "Voronoi_volume_A3": 13.7}, "nearest_atom_to_that_site_now_A": 2.47, "Zr_to_that_A": 2.58, "over_the_lowest_form_eV": {"r²SCAN": 1.13}}, {"form": "H", "Zr": {"height_A": 2.21, "neighbours_A": {"Ru": [2.56, 2.66, 2.71, 2.72, 2.77, 2.77, 2.79, 2.8, 2.8, 2.81, 2.91, 2.92]}, "next_atom_beyond_those_A": 3.67, "Voronoi_volume_A3": 14.9, "from_the_nearest_Ru_site_A": 0.07, "Bader_charge_e": 1.57}, "emptiest_Ru_site_before_it_was_emptied": {"height_A": 1.88, "neighbours_A": {"Ru": [2.61, 2.61, 2.61, 2.67, 2.68, 2.68, 2.7, 2.7, 2.72, 2.72, 2.72, 2.72]}, "next_atom_beyond_those_A": 3.76, "Voronoi_volume_A3": 13.6}, "nearest_atom_to_that_site_now_A": 2.5, "Zr_to_that_A": 3.73, "over_the_lowest_form_eV": {"r²SCAN": 1.31}}], "lowest_form_over_the_lowest_state_of_Zr_here_eV": {"r²SCAN": 1.57, "PBEsol": 1.75, "RPBE": 1.51}, "main_hops": [{"hop": 1, "between_forms": ["D", "D"], "atoms_that_move_A": [["Zr", 2.1]], "Zr_at_the_top": {"height_A": 2.14, "neighbours_A": {"Ru": [2.51, 2.59, 2.6, 2.63, 2.77, 2.77, 2.86, 2.86]}, "next_atom_beyond_those_A": 3.49, "Voronoi_volume_A3": 17.9, "Bader_charge_e": 1.58}, "top_over_its_two_ends_eV": {"r²SCAN": [0.72, 0.72]}, "top_over_the_lowest_form_eV": {"r²SCAN": 1.43}}, {"hop": 2, "between_forms": ["G", "F"], "atoms_that_move_A": [["Zr", 2.41]], "Zr_at_the_top": {"height_A": 2.17, "neighbours_A": {"Ru": [2.42, 2.46, 2.53, 2.56]}, "next_atom_beyond_those_A": 2.89, "Voronoi_volume_A3": 17.9, "Bader_charge_e": 1.53}, "top_over_its_two_ends_eV": {"r²SCAN": [0.77, 0.83]}, "top_over_the_lowest_form_eV": {"r²SCAN": 1.9}}, {"hop": 3, "between_forms": ["E", "D"], "atoms_that_move_A": [["Ru", 2.26]], "Ru_at_the_top": {"height_A": 1.04, "neighbours_A": {"Ru": [2.5, 2.5, 2.56, 2.61, 2.78, 2.85, 2.93, 2.98], "Zr": [2.94]}, "next_atom_beyond_those_A": 3.25, "Voronoi_volume_A3": 16.9, "Bader_charge_e": -0.05, "moment_muB": 0.59}, "top_over_its_two_ends_eV": {"r²SCAN": [1.34, 1.44]}, "top_over_the_lowest_form_eV": {"r²SCAN": 2.14}}, {"hop": 4, "between_forms": ["C", "H"], "atoms_that_move_A": [["Ru", 2.66]], "Ru_at_the_top": {"height_A": 2.02, "neighbours_A": {"Ru": [2.4, 2.4, 2.48, 2.63, 2.8, 2.81, 2.9], "Zr": [2.71]}, "next_atom_beyond_those_A": 3.36, "Voronoi_volume_A3": 16.7, "Bader_charge_e": -0.09}, "top_over_its_two_ends_eV": {"r²SCAN": [2.53, 1.71]}, "top_over_the_lowest_form_eV": {"r²SCAN": 3.02}}], "lowest_route_along_[1-210]": {"hops_in_a_repeat": 5, "repeat_A": {"[1-210]": 2.7, "[10-1-2]": 0.0}, "highest_hop": 3, "migration_barrier_eV": {"r²SCAN": 2.14, "PBEsol": 2.19, "RPBE": 1.96}}, "lowest_route_along_[10-1-2]": {"hops_in_a_repeat": 11, "repeat_A": {"[1-210]": 1.35, "[10-1-2]": 4.86}, "highest_hop": 4, "migration_barrier_eV": {"r²SCAN": 3.02, "PBEsol": 3.11, "RPBE": 2.78}}}, {"defect": "Zr as an interstitial, or on a site beside an interstitial Ru atom", "not_calculated": "The learned potential put this defect's forms, and any routes that it found, over 1 eV above another's."}], "result": {"in the perfect crystal": {"carried_in_r²SCAN_by": "Zr in place of Ru, with one Ru vacancy", "activation_energy_eV": {"r²SCAN": 4.75, "PBEsol": 5.02, "RPBE": 4.43}}, "along [1-210]": {"carried_in_r²SCAN_by": "Zr in place of Ru, with one Ru vacancy", "activation_energy_eV": {"r²SCAN": 3.71, "PBEsol": 3.94, "RPBE": 3.47}}, "along [10-1-2]": {"carried_in_r²SCAN_by": "Zr in place of Ru, with one Ru vacancy", "activation_energy_eV": {"r²SCAN": 4.58, "PBEsol": 4.86, "RPBE": 4.29}}, "segregation_energy_eV_negative_if_bound": {"r²SCAN": -0.59, "PBEsol": -0.61, "RPBE": -0.55}, "easiest_top_over_the_lowest_state_in_the_perfect_crystal_eV": {"r²SCAN": 3.12, "PBEsol": 3.32, "RPBE": 2.92}, "easiest_direction_less_the_perfect_crystal_eV": {"r²SCAN": -1.04, "PBEsol": -1.09, "RPBE": -0.95}, "agreement": "The methods agree on the sign. In r²SCAN, PBEsol and RPBE the activation energy is lower along the boundary. They span 0.14 eV, or 13% of the largest.", "with_the_segregation_energy_counted": {"about": "That difference plus the segregation energy is the change in the activation energy of the flux of Zr, while it's dilute and in equilibrium with the perfect crystal. A strongly bound one soon fills its sites, and then gains less.", "easiest_direction_less_the_perfect_crystal_eV": {"r²SCAN": -1.63, "PBEsol": -1.7, "RPBE": -1.51}, "agreement": "The methods agree on the sign. In r²SCAN, PBEsol and RPBE that flux has a lower activation energy along the boundary. They span 0.19 eV, or 11% of the largest."}, "log10_rates": {"about": "The common logarithm of (kT/h) exp(−E/kT), per second, with that activation energy as E. The prefactor is assumed, and entropies and correlation are left out, so it may be off by a few powers of ten.", "at_100_C": {"easiest direction": {"r²SCAN": -37.2, "PBEsol": -40.3, "RPBE": -34.0, "spread": 6.3}, "perfect crystal": {"r²SCAN": -51.3, "PBEsol": -54.9, "RPBE": -46.9, "spread": 8.0}}, "at_400_C": {"easiest direction": {"r²SCAN": -14.6, "PBEsol": -16.4, "RPBE": -12.8, "spread": 3.6}, "perfect crystal": {"r²SCAN": -22.4, "PBEsol": -24.4, "RPBE": -20.0, "spread": 4.4}}}}, "structures": {"of": "Zr in place of Ru, with one Ru vacancy, at the boundary, relaxed in r²SCAN", "cell_A": [[6.7603, -4.8633, 0.0], [6.7603, 4.8633, 0.0], [0.0, 0.0, 28.8611]], "boundary_at_z_A": 14.43, "symbols": "Ru Ru Ru Ru Ru Ru Ru Ru Ru Ru Ru Ru Ru Ru Ru Ru Ru Ru Ru Ru Ru Ru Ru Ru Ru Ru Ru Ru Ru Ru Ru Ru Ru Ru Ru Ru Ru Ru Ru Ru Ru Ru Ru Ru Ru Ru Ru Ru Ru Ru Ru Ru Ru Ru Ru Ru Ru Ru Ru Ru Ru Ru Ru Ru Ru Ru Ru Ru Ru Ru Ru Ru Ru Ru Ru Ru Ru Ru Ru Ru Ru Ru Ru Ru Ru Ru Ru Ru Ru Ru Ru Ru Ru Ru Ru Ru Ru Ru Ru Ru Ru Ru Ru Ru Ru Ru Ru Ru Ru Ru Ru Ru Ru Ru Ru Ru Ru Ru Ru Ru Ru Ru Ru Ru Ru Ru Ru Ru Ru Ru Ru Ru Ru Ru Ru Ru Ru Ru Zr", "lowest_form_A": [[2.03, 2.2, 0.0], [0.68, 4.43, 0.0], [0.68, 0.77, 1.88], [0.68, 0.77, 26.98], [4.73, 2.2, 0.0], [3.38, 4.43, 0.0], [3.38, 0.77, 1.88], [3.38, 0.77, 26.98], [7.44, 2.2, 0.0], [6.08, 4.43, 0.0], [6.08, 0.77, 1.88], [6.08, 0.77, 26.98], [10.14, 2.2, 0.0], [8.79, 4.43, 0.0], [8.79, 0.77, 1.88], [8.79, 0.77, 26.98], [12.84, 2.2, 0.0], [11.49, 4.43, 0.0], [11.49, 0.77, 1.88], [11.49, 0.77, 26.98], [0.67, 3.34, 2.28], [2.03, 1.85, 3.98], [-0.68, 4.46, 4.3], [0.68, 2.97, 6.03], [2.03, 0.73, 6.36], [-0.68, 4.09, 8.06], [0.67, 1.85, 8.44], [2.02, 0.36, 10.12], [-0.68, 2.97, 10.47], [0.67, 4.13, 12.56], [-0.68, 2.72, 14.56], [0.67, 4.12, 16.32], [0.67, 1.53, 16.61], [-0.67, 3.0, 18.39], [2.02, 0.4, 18.73], [0.67, 1.88, 20.43], [-0.68, 4.12, 20.79], [2.03, 0.76, 22.5], [0.67, 3.0, 22.84], [-0.68, 4.48, 24.56], [2.03, 1.86, 24.88], [0.68, 3.35, 26.58], [3.38, 3.34, 2.28], [4.73, 1.85, 3.98], [2.03, 4.46, 4.3], [3.38, 2.98, 6.02], [4.73, 0.73, 6.37], [2.02, 4.09, 8.06], [3.37, 1.86, 8.42], [4.72, 0.37, 10.14], [2.02, 2.97, 10.47], [3.42, 1.49, 12.16], [3.36, 4.06, 12.55], [2.02, 2.72, 14.57], [3.32, 0.42, 14.42], [3.39, 4.14, 16.34], [3.36, 1.52, 16.69], [2.02, 3.0, 18.39], [4.73, 0.4, 18.73], [3.38, 1.88, 20.44], [2.03, 4.12, 20.79], [4.73, 0.75, 22.49], [3.38, 3.0, 22.84], [2.03, 4.48, 24.56], [4.73, 1.86, 24.88], [3.38, 3.35, 26.58], [6.08, 3.34, 2.28], [7.44, 1.85, 3.98], [4.73, 4.47, 4.3], [6.08, 2.97, 6.02], [7.43, 0.72, 6.37], [4.73, 4.1, 8.08], [6.08, 1.85, 8.42], [7.43, 0.33, 10.14], [4.75, 2.98, 10.47], [6.09, 1.45, 12.13], [6.04, 3.97, 12.55], [4.71, 2.67, 14.47], [6.05, 0.45, 14.44], [6.1, 4.12, 16.32], [6.08, 1.54, 16.71], [4.74, 3.03, 18.38], [7.43, 0.4, 18.73], [6.08, 1.89, 20.45], [4.73, 4.13, 20.78], [7.43, 0.75, 22.49], [6.08, 3.0, 22.84], [4.73, 4.48, 24.56], [7.44, 1.86, 24.88], [6.08, 3.35, 26.58], [8.79, 3.34, 2.28], [10.14, 1.85, 3.98], [7.44, 4.46, 4.3], [8.79, 2.97, 6.02], [10.14, 0.73, 6.37], [7.44, 4.09, 8.08], [8.79, 1.85, 8.42], [10.14, 0.36, 10.14], [7.43, 3.0, 10.47], [8.78, 1.45, 12.13], [8.83, 3.97, 12.55], [7.43, 2.69, 14.42], [8.82, 0.45, 14.44], [8.77, 4.12, 16.32], [8.78, 1.53, 16.72], [7.43, 3.01, 18.41], [10.13, 0.4, 18.73], [8.78, 1.89, 20.45], [7.43, 4.13, 20.8], [10.14, 0.75, 22.49], [8.79, 3.0, 22.84], [7.44, 4.48, 24.56], [10.14, 1.86, 24.88], [8.79, 3.35, 26.58], [11.49, 3.34, 2.28], [12.84, 1.85, 3.97], [10.14, 4.47, 4.3], [11.49, 2.98, 6.02], [12.84, 0.73, 6.36], [10.14, 4.1, 8.08], [11.49, 1.86, 8.42], [12.84, 0.36, 10.12], [10.12, 2.98, 10.47], [11.45, 1.48, 12.16], [11.51, 4.06, 12.55], [10.16, 2.67, 14.47], [11.55, 0.42, 14.42], [11.47, 4.14, 16.34], [11.5, 1.52, 16.69], [10.12, 3.03, 18.38], [12.85, 0.4, 18.73], [11.49, 1.88, 20.44], [10.14, 4.13, 20.78], [12.84, 0.75, 22.5], [11.49, 3.0, 22.84], [10.14, 4.48, 24.56], [12.84, 1.86, 24.88], [11.49, 3.35, 26.58], [0.68, 1.38, 12.56]], "top_of_the_easiest_route_A": [[2.03, 2.2, 0.0], [0.68, 4.43, 0.0], [0.68, 0.77, 1.88], [0.68, 0.77, 26.98], [4.73, 2.2, 0.0], [3.38, 4.43, 0.0], [3.38, 0.77, 1.88], [3.38, 0.77, 26.98], [7.44, 2.2, 0.0], [6.08, 4.43, 0.0], [6.08, 0.77, 1.88], [6.08, 0.77, 26.98], [10.14, 2.2, 0.0], [8.79, 4.43, 0.0], [8.79, 0.77, 1.88], [8.79, 0.77, 26.98], [12.84, 2.2, 0.0], [11.49, 4.43, 0.0], [11.49, 0.77, 1.88], [11.49, 0.77, 26.98], [0.67, 3.34, 2.28], [2.02, 1.85, 3.97], [-0.68, 4.46, 4.29], [0.67, 2.97, 6.02], [2.02, 0.73, 6.36], [-0.7, 4.11, 8.07], [0.67, 1.84, 8.42], [2.04, 0.32, 10.08], [-0.71, 2.98, 10.44], [0.66, 4.17, 12.56], [-0.67, 2.69, 14.55], [0.76, 0.4, 14.46], [0.66, 4.15, 16.36], [0.69, 1.53, 16.72], [-0.69, 3.04, 18.39], [2.04, 0.41, 18.74], [0.68, 1.89, 20.45], [-0.67, 4.13, 20.79], [2.03, 0.76, 22.5], [0.68, 3.0, 22.85], [-0.67, 4.48, 24.57], [2.03, 1.86, 24.89], [0.68, 3.35, 26.58], [3.38, 3.34, 2.28], [4.73, 1.85, 3.97], [2.02, 4.46, 4.3], [3.38, 2.97, 6.01], [4.73, 0.74, 6.35], [2.01, 4.1, 8.03], [3.37, 1.85, 8.4], [4.71, 0.36, 10.13], [2.07, 3.02, 10.37], [3.48, 0.98, 13.39], [3.34, 3.8, 12.6], [2.03, 2.76, 14.64], [3.4, 4.15, 16.36], [3.38, 1.52, 16.6], [2.04, 3.01, 18.4], [4.73, 0.41, 18.74], [3.38, 1.88, 20.45], [2.03, 4.13, 20.8], [4.74, 0.76, 22.5], [3.38, 3.0, 22.85], [2.03, 4.48, 24.57], [4.73, 1.86, 24.89], [3.38, 3.35, 26.58], [6.08, 3.34, 2.28], [7.44, 1.85, 3.98], [4.73, 4.46, 4.3], [6.08, 2.97, 6.01], [7.42, 0.72, 6.37], [4.73, 4.1, 8.07], [6.08, 1.85, 8.41], [7.42, 0.35, 10.14], [4.7, 2.96, 10.48], [6.01, 1.46, 12.15], [6.06, 4.01, 12.57], [4.74, 2.78, 14.58], [6.0, 0.43, 14.42], [6.11, 4.15, 16.37], [6.08, 1.53, 16.72], [4.73, 3.0, 18.4], [7.44, 0.41, 18.74], [6.09, 1.89, 20.45], [4.74, 4.13, 20.8], [7.44, 0.76, 22.5], [6.09, 3.0, 22.85], [4.73, 4.48, 24.57], [7.44, 1.86, 24.89], [6.08, 3.35, 26.58], [8.79, 3.34, 2.27], [10.14, 1.85, 3.98], [7.43, 4.46, 4.29], [8.78, 2.97, 6.01], [10.14, 0.72, 6.36], [7.44, 4.08, 8.09], [8.79, 1.84, 8.41], [10.15, 0.35, 10.15], [7.44, 2.97, 10.49], [8.8, 1.43, 12.13], [8.77, 3.91, 12.56], [7.43, 2.67, 14.45], [8.8, 0.44, 14.43], [8.8, 4.11, 16.35], [8.79, 1.54, 16.73], [7.46, 3.04, 18.4], [10.14, 0.4, 18.75], [8.79, 1.89, 20.46], [7.44, 4.13, 20.79], [10.14, 0.76, 22.5], [8.79, 3.0, 22.85], [7.44, 4.48, 24.57], [10.14, 1.86, 24.89], [8.79, 3.35, 26.59], [11.49, 3.34, 2.28], [12.84, 1.84, 3.97], [10.14, 4.46, 4.29], [11.49, 2.98, 6.01], [12.84, 0.73, 6.36], [10.14, 4.08, 8.05], [11.49, 1.84, 8.4], [12.82, 0.32, 10.1], [10.14, 2.97, 10.46], [11.44, 1.41, 12.14], [11.57, 3.91, 12.54], [10.16, 2.7, 14.44], [11.52, 0.44, 14.42], [11.48, 4.12, 16.34], [11.5, 1.54, 16.71], [10.14, 3.02, 18.42], [12.84, 0.41, 18.75], [11.49, 1.89, 20.46], [10.14, 4.14, 20.8], [12.85, 0.76, 22.5], [11.5, 3.0, 22.85], [10.14, 4.48, 24.57], [12.84, 1.86, 24.89], [11.49, 3.35, 26.59], [0.85, 1.55, 12.19]]}, "run_times": ["search for forms and paths on the learned potential PET-MAD, 13 runs (95 to 140 atoms): 2 to 2,544 s each on 8 vCPUs (AMD EPYC, Intel Xeon).", "search for forms and paths on the learned potential PET-MAD, 2 runs (139 to 141 atoms): 805 to 3,844 s each on 16 vCPUs (AMD EPYC, Intel Xeon).", "force constants on the learned potential PET-MAD, from which DFT's optimiser starts, 7 runs (139 to 140 atoms): 39 to 165 s each on 8 vCPUs (AMD EPYC, Intel Xeon).", "r²SCAN relaxations of forms, paths and saddles in the DFT code, 8 runs (139 to 140 atoms): 14 to 84 s each on one H100.", "r²SCAN single point, with a search for lower electronic states, in the DFT code, 13 runs (139 to 140 atoms): 48 to 71 s each on one H100.", "PBEsol stresses of the perfect crystal, for its lattice, in the DFT code (2 atoms): 13 s on 16 vCPUs (AMD EPYC).", "PBEsol single point, with a search for lower electronic states, in the DFT code, 4 runs (139 to 140 atoms): 23 to 31 s each on one H100.", "RPBE stresses of the perfect crystal, for its lattice, in the DFT code (2 atoms): 13 s on 16 vCPUs (AMD EPYC).", "RPBE single point, with a search for lower electronic states, in the DFT code, 4 runs (139 to 140 atoms): 25 to 36 s each on one H100.", "r²SCAN single point, with a search for lower electronic states, in the DFT code (140 atoms): 725 s on 16 vCPUs (AMD EPYC).", "PBEsol single point, with a search for lower electronic states, in the DFT code (140 atoms): 348 s on 16 vCPUs (AMD EPYC).", "RPBE single point, with a search for lower electronic states, in the DFT code (140 atoms): 343 s on 16 vCPUs (AMD EPYC).", "r²SCAN relaxations of forms, paths and saddles in the DFT code, 8 runs (95 to 96 atoms): 235 to 656 s each on 8 vCPUs (AMD EPYC 9755).", "r²SCAN single point, with a search for lower electronic states, in the DFT code, 8 runs (95 to 96 atoms): 676 to 1,275 s each on 8 vCPUs (AMD EPYC, AMD EPYC 9755, Intel Xeon 6975P-C).", "PBEsol single point, with a search for lower electronic states, in the DFT code, 4 runs (95 to 96 atoms): 238 to 504 s each on 8 vCPUs (AMD EPYC, AMD EPYC 9755).", "RPBE single point, with a search for lower electronic states, in the DFT code, 4 runs (95 to 96 atoms): 251 to 564 s each on 8 vCPUs (AMD EPYC, AMD EPYC 9755)."]}